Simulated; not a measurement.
{"material": "amorphous Y₄₄Si₃₆Al₁₄Ti₆ oxynitride with 16% N", "family": "silicate, aluminate and oxynitride glasses", "design": {"Al": 14, "Mg": 0, "Sr": 0, "La": 0, "Y": 44, "Sc": 0, "Ta": 0, "Ti": 6, "nitrogen": 16}, "nominal_atomic_percent": {"Y": 17.03, "Si": 13.94, "Al": 5.42, "Ti": 2.32, "O": 51.48, "N": 9.81}, "method": "One small cell of this glass, which a learned potential quenched from the melt. r²SCAN in the DFT code relaxed the atoms without spin, in a cell whose volume the potential had set, and HSE06 was run on the result. A gap lies between a cell's highest filled and lowest empty levels at Γ, so tail and defect states count. The formation energy is from the elements' crystals and O₂ and N₂ molecules, with no correction. The quench is many orders of magnitude faster than any real melt's, and the glass has no hydrogen or pores, so a deposited film may be denser or lighter. This composition may crystallise, unmix or lose nitrogen when it is really melted.", "check_against_measurements": "None of these values has been checked against measurements.", "atoms_in_the_cell": {"Al": 5, "N": 8, "O": 41, "Si": 11, "Ti": 2, "Y": 13}, "shows_crystalline_order": false, "formation_energy_ev_per_atom": -3.026, "r2scan_gap_ev": 2.575, "hse06_gap_ev": 3.714, "relaxation": {"converged": true, "steps": 9, "energy_change_ev": -0.161, "largest_force_left_ev_per_angstrom": 0.019}, "structure_from_the_learned_potential": {"cubic_cell_side_angstrom": 10.136, "positions_angstrom": {"Al": [[6.522, 4.35, 5.066], [8.459, 6.927, 5.663], [0.315, 3.287, 5.794], [9.695, 1.707, 3.179], [6.002, 9.945, 1.417]], "N": [[4.666, 6.574, 7.496], [0.304, 8.32, 1.197], [6.574, 2.626, 4.411], [3.851, 7.176, 3.096], [0.625, 2.975, 9.529], [1.744, 0.518, 0.271], [6.533, 1.729, 1.578], [7.488, 2.499, 9.118]], "O": [[2.764, 8.899, 6.478], [9.095, 5.251, 9.212], [5.714, 8.839, 8.121], [7.799, 5.594, 4.633], [6.447, 5.246, 9.197], [3.814, 1.046, 7.733], [2.298, 8.09, 9.53], [1.595, 5.244, 8.637], [0.278, 4.532, 4.516], [8.266, 7.053, 2.073], [4.462, 3.914, 8.39], [5.641, 8.407, 5.433], [9.213, 3.324, 7.036], [7.234, 10.129, 10.041], [3.888, 5.912, 0.456], [8.39, 8.247, 4.51], [1.322, 0.977, 7.247], [8.61, 2.984, 2.673], [3.203, 0.946, 5.238], [2.494, 6.1, 5.214], [1.309, 9.178, 3.699], [8.888, 0.178, 3.115], [0.937, 2.24, 2.172], [9.284, 1.231, 0.595], [5.806, 9.528, 3.132], [0.565, 6.679, 3.383], [0.099, 6.679, 6.063], [2.013, 3.438, 6.157], [7.605, 0.544, 6.822], [6.58, 4.408, 2.211], [3.069, 4.532, 3.162], [3.566, 2.453, 0.355], [7.395, 7.166, 7.03], [0.271, 1.916, 4.727], [6.538, 4.398, 6.872], [9.969, 9.18, 8.909], [4.493, 10.061, 0.399], [3.347, 0.901, 2.553], [0.572, 5.15, 1.057], [5.128, 5.391, 4.699], [6.218, 8.12, 1.005]], "Si": [[3.301, 0.95, 0.927], [0.679, 1.837, 0.606], [5.841, 7.74, 6.91], [0.9, 6.004, 4.807], [1.051, 9.104, 10.025], [3.712, 5.771, 4.016], [5.416, 5.113, 7.904], [2.728, 0.373, 6.695], [6.934, 2.873, 2.798], [0.45, 4.656, 9.637], [7.695, 1.528, 0.366]], "Ti": [[7.96, 4.07, 8.263], [9.914, 8.636, 3.042]], "Y": [[2.531, 2.933, 8.201], [2.443, 2.521, 3.931], [2.264, 6.967, 7.413], [3.544, 9.244, 4.045], [2.123, 6.632, 1.563], [8.341, 7.907, 0.088], [9.038, 5.15, 2.638], [9.413, 1.065, 7.929], [4.598, 7.783, 9.757], [6.303, 7.285, 3.232], [5.927, 0.836, 8.188], [5.023, 4.122, 0.567], [7.226, 0.146, 4.705]]}}, "structure_relaxed_by_dft": {"cubic_cell_side_angstrom": 10.136, "positions_angstrom": {"Al": [[6.488, 4.322, 5.044], [8.432, 6.921, 5.612], [0.345, 3.302, 5.816], [9.713, 1.721, 3.205], [6.003, 9.941, 1.392]], "N": [[4.672, 6.599, 7.476], [0.235, 8.341, 1.223], [6.512, 2.589, 4.406], [3.852, 7.195, 3.089], [0.624, 2.957, 9.517], [1.75, 0.52, 0.281], [6.556, 1.675, 1.587], [7.538, 2.505, 9.127]], "O": [[2.72, 8.902, 6.619], [9.108, 5.239, 9.185], [5.718, 8.855, 8.129], [7.761, 5.575, 4.612], [6.479, 5.28, 9.165], [3.834, 1.047, 7.74], [2.29, 8.059, 9.633], [1.597, 5.254, 8.671], [0.275, 4.545, 4.54], [8.159, 6.862, 1.946], [4.469, 3.952, 8.391], [5.586, 8.517, 5.456], [9.211, 3.329, 7.032], [7.243, 0.011, 9.976], [3.917, 5.927, 0.456], [8.357, 8.216, 4.434], [1.334, 1.038, 7.274], [8.581, 2.96, 2.696], [3.191, 0.915, 5.266], [2.47, 6.136, 5.216], [1.343, 9.209, 3.699], [8.916, 0.187, 3.174], [0.936, 2.258, 2.179], [9.299, 1.206, 0.609], [5.812, 9.502, 3.108], [0.529, 6.704, 3.392], [0.063, 6.684, 6.057], [2.043, 3.469, 6.173], [7.641, 0.548, 6.821], [6.525, 4.356, 2.209], [3.018, 4.575, 3.168], [3.589, 2.454, 0.353], [7.361, 7.197, 6.958], [0.322, 1.941, 4.737], [6.53, 4.398, 6.855], [10.008, 9.163, 8.912], [4.464, 10.031, 0.425], [3.381, 0.931, 2.556], [0.569, 5.122, 1.059], [5.099, 5.385, 4.682], [6.237, 8.146, 0.967]], "Si": [[3.31, 0.962, 0.931], [0.687, 1.842, 0.619], [5.823, 7.789, 6.896], [0.881, 6.02, 4.811], [1.046, 9.098, 10.068], [3.69, 5.801, 4.005], [5.43, 5.139, 7.887], [2.722, 0.379, 6.731], [6.903, 2.846, 2.803], [0.453, 4.638, 9.644], [7.713, 1.512, 0.369]], "Ti": [[7.966, 4.07, 8.255], [9.966, 8.664, 3.089]], "Y": [[2.56, 2.922, 8.216], [2.479, 2.526, 3.957], [2.271, 6.94, 7.413], [3.63, 9.266, 4.024], [2.128, 6.6, 1.551], [8.343, 7.831, 0.067], [9.065, 5.113, 2.65], [9.431, 1.051, 7.974], [4.589, 7.812, 9.747], [6.311, 7.242, 3.151], [5.962, 0.853, 8.153], [5.035, 4.138, 0.544], [7.215, 0.121, 4.697]]}}, "run_times": ["a learned potential's quench at 7 K/ps in LAMMPS, 4 melts to a run, 4 runs (398 to 400 atoms): 3,611 to 6,013 s each on 4 vCPUs (AMD EPYC).", "a learned potential's quench of 6 small cells in LAMMPS (80 atoms): 284 s on 4 vCPUs (AMD EPYC).", "r²SCAN relaxation, 6 runs (80 to 83 atoms): 37 to 61 s each on 16 vCPUs (AMD EPYC, Intel Xeon).", "r²SCAN single point, 6 runs (80 to 83 atoms): 6 to 15 s each on 16 vCPUs (AMD EPYC, Intel Xeon).", "HSE06 single point, 6 runs (80 to 83 atoms): 16 to 24 s each on 16 vCPUs (AMD EPYC, Intel Xeon)."]}